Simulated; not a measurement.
{"title": "Diffusion of Br through RuO₂, as an interstitial", "series": ["Br in conducting borides, oxides and phosphides, between the sites", "Light impurities in RuO₂, between the sites"], "method": "Plane-wave PAW DFT in VASP 6.6.1, in a neutral periodic cell of the ideal crystal, of fixed size, with no spin–orbit coupling. The supercells have no spin, though PBEsol tested the guest's main structures for a moment. The learned potentials PET-MAD-S 1.6 and PET-OMat-S 1.0 proposed structures and shaped the optimiser's steps, and give none of the values. r²SCAN relaxed them with quicker settings: a coarse 2×2×2 k-mesh, a smearing of 0.2 eV, a cutoff of 400 eV, and softer PAW datasets, some with fewer semicore shells. Those also gave the guest's force constants, by central differences with the host held still. Its final energies are single points at 500 eV, with the recommended or harder datasets, on a 5×5×5 mesh in the coarse mesh's density (Harris's energy), extrapolated from a smearing of 0.1 eV to none. For those each structure was given any symmetry that it had within 0.1 Å, and stretched to those datasets' lattice, which was relaxed at 800 eV. r²SCAN+rVV10, PBEsol and RPBE gave single points at those structures on the coarse mesh, stretched to each one's own lattice (for r²SCAN+rVV10 only to first order, by the pressure), and take r²SCAN's correction for the mesh and its force constants. Each relaxed its own gases and elements.", "search": "Between them the potentials found 27 forms and tried 104 paths. r²SCAN's runs on those that could matter numbered 71 for single points, 7 for relaxations and 13 for searches for saddles. Each new saddle that converged was followed down to its ends. Twenty random cases were searched again, harder and from another seed but with the same potentials. They gave no path that was over 0.02 eV (1%) lower. The guest may push out a host atom that stays near, but the crystal has no other defect. In a real film, grain boundaries are often much faster than the lattice.", "definitions": "A migration barrier is the highest saddle of the lowest path found on which the guest can travel without end in those directions, over its lowest form. Directions are on the conventional cell's three axes. The diffusivity is a lone interstitial's, from harmonic transition-state theory for each hop found, summed over the crystal's network of them. It counts only the guest's own vibrations, and leaves out the host's, tunnelling, recrossing, expansion, melting and changes of phase. The theory fails where a barrier is under a few kT, and an error of 0.1 eV is 0.75 decades at 400 °C. The activation energy and D₀ are those of the tangent to ln D against 1/kT. The permeability is the interstitials' steady flux times a film's thickness, with 1 bar of each named gas on one side and no guest on the other. It assumes a dilute solution, surfaces in equilibrium with the gases, and that no compound of the guest forms, so under a reactive gas it's only a coefficient, to be scaled down to the guest's real activity. A relaxation volume is the defect's swelling of the crystal at a fixed shape: the rise in the cell's pressure times its volume, over the bulk modulus for an even scaling of the perfect crystal. A free crystal's can differ much where the crystal is anisotropic or its atoms shift under pressure, and a small one even in sign. The strain energy is roughly what the even swelling would release, and hasn't been taken off.", "known_errors": "We found no sound measurement for this sort of guest and host, so these values are unchecked. In tests, a still finer mesh moved barriers by up to 0.04 eV (3%) in eight cases, harder datasets at 600 eV by up to 0.01 eV (1%) in six, and a self-consistent density by as much in five. The fine mesh's own correction can be 0.2 eV (about 10%), so the path that the coarse one chose may not be quite the lowest. The cell's size wasn't tested. Relaxation volumes come from the coarse mesh, and were up to 12% off for five interstitials, and probably about 20% for copper's vacancy, though one doubtful test gave 50%. A hop that seemed to lie well under the highest had only one single point, which can miss its top.", "doubts": ["In tests with spin in another program, r²SCAN gave this crystal moments, alone or around a vacancy, which are probably an error of that functional. These runs leave them out.", "Some of these results are doubtful; see the notes after them."], "host": {"name": "RuO₂", "structure": "rutile", "space_group": "P4_2/mnm (136)", "r²SCAN lattice constants, Å": [4.482, 4.482, 3.11], "r²SCAN bulk modulus, under a uniform stretch with no relaxation, GPa": 290, "supercell": "144 sites, about 13 Å or more from their images", "formation energy, eV per atom": {"r²SCAN": -1.17, "r²SCAN+rVV10": -1.22, "PBEsol": -1.11, "RPBE": -0.84}, "r²SCAN mean Bader charges, e": {"Ru": 1.82, "O": -0.91}}, "traps": "In r²SCAN, the O vacancy binds this guest by 6.18 eV. In r²SCAN, the Ru vacancy binds this guest by 4.80 eV. With vacancies in equilibrium, r²SCAN has at most about 10^-16 of the guests as interstitials at 400 °C. So a measured diffusivity would be that much lower, unless the guest moves faster with vacancies, which wasn't calculated. Such traps lower the effective diffusivity, but not the steady permeation by interstitials.", "values": {"migration barrier along [0 0 1], eV": {"static": {"r²SCAN": 0.43, "r²SCAN+rVV10": 0.31, "PBEsol": 0.08, "RPBE": 0.49}, "with zero-point energies": {"r²SCAN": 0.42, "r²SCAN+rVV10": 0.29, "PBEsol": 0.06, "RPBE": 0.47}}, "migration barrier in all three dimensions, eV": {"static": {"r²SCAN": 1.25, "r²SCAN+rVV10": 1.16, "PBEsol": 1.09, "RPBE": 1.3}, "with zero-point energies": {"r²SCAN": 1.24, "r²SCAN+rVV10": 1.15, "PBEsol": 1.08, "RPBE": 1.3}}, "agreement": "r²SCAN, r²SCAN+rVV10, PBEsol and RPBE put the lowest static barrier from 0.08 to 0.49 eV, a spread of 95% of r²SCAN's value. Only r²SCAN is at its own minimum and saddle, which may explain part of that.", "diffusivity in the fastest direction": {"direction, in r²SCAN at 400 °C": "along [0 0 1]", "log₁₀ D, with D in m²/s": {"100 °C": {"r²SCAN": -13.0, "r²SCAN+rVV10": -11.3, "PBEsol": -8.3, "RPBE": -13.8}, "400 °C": {"r²SCAN": -10.4, "r²SCAN+rVV10": -9.5, "PBEsol": -7.8, "RPBE": -10.9}, "800 °C": {"r²SCAN": -9.2, "r²SCAN+rVV10": -8.6, "PBEsol": -7.6, "RPBE": -9.5}}, "activation energy at 400 °C, eV": {"r²SCAN": 0.43, "r²SCAN+rVV10": 0.31, "PBEsol": 0.08, "RPBE": 0.49}, "log₁₀ D₀ at 400 °C, with D₀ in m²/s": {"r²SCAN": -7.2, "r²SCAN+rVV10": -7.2, "PBEsol": -7.2, "RPBE": -7.2}}, "diffusivity in the slowest direction": {"direction, in r²SCAN at 400 °C": "within the (0 0 1) plane", "log₁₀ D, with D in m²/s": {"100 °C": {"r²SCAN": -23.9, "r²SCAN+rVV10": -22.8, "PBEsol": -21.8, "RPBE": -24.6}, "400 °C": {"r²SCAN": -16.5, "r²SCAN+rVV10": -15.9, "PBEsol": -15.3, "RPBE": -16.9}, "800 °C": {"r²SCAN": -13.1, "r²SCAN+rVV10": -12.7, "PBEsol": -12.4, "RPBE": -13.4}}, "activation energy at 400 °C, eV": {"r²SCAN": 1.22, "r²SCAN+rVV10": 1.15, "PBEsol": 1.08, "RPBE": 1.27}, "log₁₀ D₀ at 400 °C, with D₀ in m²/s": {"r²SCAN": -7.4, "r²SCAN+rVV10": -7.3, "PBEsol": -7.3, "RPBE": -7.4}}, "log₁₀ of the permeability in the fastest direction, in atoms m⁻¹ s⁻¹": {"under Br₂": {"100 °C": {"r²SCAN": -80.9, "r²SCAN+rVV10": -77.1, "PBEsol": -71.1, "RPBE": -81.3}, "400 °C": {"r²SCAN": -37.3, "r²SCAN+rVV10": -35.1, "PBEsol": -31.9, "RPBE": -37.5}, "800 °C": {"r²SCAN": -17.0, "r²SCAN+rVV10": -15.7, "PBEsol": -13.6, "RPBE": -17.1}}, "under HBr and H₂": {"100 °C": {"r²SCAN": -88.6, "r²SCAN+rVV10": -84.6, "PBEsol": -78.7, "RPBE": -88.1}, "400 °C": {"r²SCAN": -41.7, "r²SCAN+rVV10": -39.6, "PBEsol": -36.2, "RPBE": -41.5}, "800 °C": {"r²SCAN": -19.9, "r²SCAN+rVV10": -18.6, "PBEsol": -16.5, "RPBE": -19.8}}}}, "the lowest form, in r²SCAN": {"form": "The guest is on a site of O, 0.02 Å from its centre. Site with no atom of its own within 0.7 Å: O (2.5 Å from the guest). An atom of O (2.7 Å from the guest) lies off the sites, or shares one. An atom of O (2.7 Å from the guest) lies off the sites, or shares one.", "guest's nearest atoms' distances, Å": {"Ru": [2.26, 2.31, 2.31], "O": [2.73, 2.73, 2.84, 2.84, 2.88, 2.88, 2.88, 2.88, 2.88, 2.88]}, "guest's Bader charge, e": -0.16, "guest's Bader volume, Å³": 17.6, "quanta of the guest's vibrations, meV": [11, 35, 44], "relaxation volume, Å³": 20.6, "strain energy of the fixed cell, eV": 0.26, "atoms around the guest (x y z from it, Å)": "Ru -1.60 1.60 0.00; Ru 1.00 -0.91 -1.87; Ru 0.91 -1.00 1.87; O 1.49 -2.24 0.47; O 2.24 -1.49 -0.47; O -0.40 -2.31 -1.61; O 2.31 0.40 1.61; O -2.34 0.59 -1.57; O -0.59 2.34 1.57; O 2.30 0.54 -1.65; O -0.59 2.34 -1.58; O -2.34 0.59 1.58; O -0.54 -2.30 1.65; O -2.70 -1.74 0.00; O 1.74 2.70 0.00; O -0.04 0.05 3.23; O -0.05 0.04 -3.23; Ru -1.34 -3.14 0.01; Ru 3.14 1.34 -0.01"}, "the highest saddle for travel along [0 0 1], in r²SCAN": {"on a hop in which": "the guest moves 0.92 Å", "form": "The guest lies 1.38 Å from the nearest site, which is one of O.", "guest's nearest atoms' distances, Å": {"O": [2.06, 2.21, 2.27, 2.44, 2.61], "Ru": [2.35, 2.4, 2.5]}, "guest's Bader charge, e": 0.44, "guest's Bader volume, Å³": 13.7, "quanta of the guest's vibrations across the path, meV": [28, 30], "relaxation volume, Å³": 13.0, "strain energy of the fixed cell, eV": 0.1, "atoms around the guest (x y z from it, Å)": "O -1.34 1.49 -0.45; O 1.07 -1.88 -0.46; O 1.73 0.77 1.26; Ru 0.00 2.03 1.19; Ru -2.33 -0.40 -0.42; O -1.54 -1.44 1.23; Ru 2.45 -0.28 -0.43; O 1.53 0.63 -2.03; O -1.36 -1.28 -1.99; Ru 0.03 1.97 -2.00; Ru 0.07 -2.64 1.18; O 0.89 2.83 -0.41; O -0.86 1.03 2.72; Ru 0.08 -2.62 -2.00; O 0.95 -1.66 2.69; O -3.13 0.49 1.17"}, "the highest saddle for travel in all three dimensions, in r²SCAN": {"on a hop in which": "an atom of O moves 1.42 Å", "form": "The guest is on a site of O, 0.18 Å from its centre. An atom of O (2.8 Å from the guest) lies off the sites, or shares one.", "guest's nearest atoms' distances, Å": {"Ru": [2.25, 2.26, 2.27], "O": [2.62, 2.76, 2.77, 2.77, 2.8, 2.84, 2.92, 2.92]}, "guest's Bader charge, e": -0.11, "guest's Bader volume, Å³": 16.9, "quanta of the guest's vibrations, meV": [12, 37, 46], "relaxation volume, Å³": 15.8, "strain energy of the fixed cell, eV": 0.15, "atoms around the guest (x y z from it, Å)": "Ru -1.44 -1.73 0.03; Ru 1.09 0.95 1.73; Ru 1.12 0.98 -1.70; O 1.89 1.81 0.04; O 1.70 -1.72 -1.33; O -2.19 -0.69 -1.55; O -2.16 -0.68 1.60; O -0.31 2.29 -1.58; O -0.31 2.30 1.63; O 2.40 -0.49 1.58; O -0.36 -2.43 1.58; O -0.52 -2.46 -1.55; O -2.53 1.67 0.02; O 0.18 -0.05 -3.11; O 0.17 -0.04 3.18; O 2.83 0.01 -1.56; Ru -1.20 3.12 0.03; Ru 3.22 -1.37 -0.07"}, "path": {"about": "These hops can be repeated without end, with any steps between forms that differ by under 0.35 Å, which are taken to have no barrier and aren't listed. Energies here are r²SCAN's with the quicker settings, which can be 0.1 eV or more off, over form A, which is the lowest. A form with no energy wasn't fully relaxed in DFT, and its shape may be a learned potential's. A is in none of these hops, so the barrier includes their forms' height over it, and reaching them from A may cost more.", "forms": {"A": {"energy, eV": 0.0, "form": "The guest is on a site of O, 0.02 Å from its centre. Site with no atom of its own within 0.7 Å: O (2.5 Å from the guest). An atom of O (2.7 Å from the guest) lies off the sites, or shares one. An atom of O (2.7 Å from the guest) lies off the sites, or shares one.", "guest's nearest atoms' distances, Å": {"Ru": [2.26, 2.31, 2.31], "O": [2.73, 2.73, 2.84, 2.84, 2.88, 2.88, 2.88, 2.88, 2.88, 2.88]}}, "B": {"energy, eV": 0.19, "form": "The guest lies 1.8 Å from the nearest site, which is one of O.", "guest's nearest atoms' distances, Å": {"O": [2.26, 2.26, 2.26, 2.26, 2.87, 2.87, 2.87, 2.87], "Ru": [2.45, 2.45, 2.45, 2.45]}}, "C": {"energy, eV": 0.3, "form": "The guest lies 1.18 Å from the nearest site, which is one of O. Site with no atom of its own within 0.7 Å: O (1.2 Å from the guest). An atom of O (1.9 Å from the guest) lies off the sites, or shares one.", "guest's nearest atoms' distances, Å": {"O": [1.95, 2.21, 2.43, 2.43], "Ru": [2.4, 2.45, 2.45, 2.52]}}}, "hops": [{"from": "B", "to": "C", "in which": "the guest moves 0.92 Å", "top, eV": 0.42}, {"from": "C", "to": "B", "in which": "the guest moves 0.92 Å", "top, eV": 0.42}]}, "notes_on_the_results": {"doubts": ["The fixed cell holds 0.26 eV of strain with the lowest interstitial, and in a larger one its energy would probably be lower by half of that or more.", "At a limiting saddle it's mostly the host's atoms that move, so its prefactor assumes a quantum of 20 meV for them."]}, "run_times": ["a perfect crystal, relaxed in r²SCAN in VASP, 3 runs (2 to 6 atoms): 171 to 613 s each on 32 vCPUs (AMD EPYC).", "a perfect crystal, relaxed in PBEsol in VASP, 2 runs (2 to 6 atoms): 61 to 317 s each on 32 vCPUs (AMD EPYC).", "a perfect crystal, relaxed in RPBE in VASP, 2 runs (2 to 6 atoms): 104 to 444 s each on 32 vCPUs (AMD EPYC).", "a perfect crystal, relaxed in r²SCAN+rVV10 in VASP, 2 runs (2 to 6 atoms): 169 to 562 s each on 32 vCPUs (AMD EPYC, Intel Xeon).", "a reference gas, relaxed in r²SCAN in VASP, with its vibrations, 4 runs (2 atoms): 171 to 478 s each on 16 vCPUs (AMD EPYC).", "a reference gas, relaxed in PBEsol in VASP, with its vibrations, 4 runs (2 atoms): 78 to 297 s each on 16 vCPUs (AMD EPYC).", "a reference gas, relaxed in RPBE in VASP, with its vibrations, 4 runs (2 atoms): 80 to 297 s each on 16 vCPUs (AMD EPYC).", "a reference gas, relaxed in r²SCAN+rVV10 in VASP, with its vibrations, 4 runs (2 atoms): 389 to 1,077 s each on 16 vCPUs (AMD EPYC).", "single points in r²SCAN and r²SCAN+rVV10 in VASP, with Bader charges by critic2, and r²SCAN's levels on the fine mesh, 7 runs (144 to 145 atoms): 7,766 to 15,980 s each on 32 vCPUs (AMD EPYC, Intel Xeon).", "a PBEsol single point in VASP, on the coarse mesh, 7 runs (144 to 145 atoms): 1,091 to 2,134 s each on 16 vCPUs (AMD EPYC, Intel Xeon).", "a RPBE single point in VASP, on the coarse mesh, 7 runs (144 to 145 atoms): 1,655 to 2,247 s each on 16 vCPUs (AMD EPYC, Intel Xeon).", "a search for forms and paths with the learned potential PET-MAD-S 1.6, which only proposes structures (145 atoms): 2,072 s on 8 vCPUs (AMD EPYC).", "a search for forms and paths with the learned potential PET-OMat-S 1.0, which only proposes structures (145 atoms): 614 s on 8 vCPUs (Intel Xeon).", "the choice of the next runs, with any further paths from the learned potential PET-MAD-S 1.6, 17 runs: 2 to 1,086 s each on 4 vCPUs (AMD EPYC, Intel Xeon).", "a r²SCAN single point in VASP, to screen a proposed structure, 71 runs (145 atoms): 561 to 3,095 s each on 16 vCPUs (AMD EPYC, Intel Xeon).", "a r²SCAN relaxation in VASP, with the guest's force constants, 7 runs (145 atoms): 3,154 to 5,639 s each on 32 vCPUs (AMD EPYC, Intel Xeon).", "a r²SCAN search for a saddle in VASP, with the guest's force constants and a descent to its ends, 10 runs (145 atoms): 4,490 to 20,899 s each on 32 vCPUs (AMD EPYC, Intel Xeon).", "a r²SCAN search for a saddle in VASP, from an elastic band, with the guest's force constants and a descent to its ends, 3 runs (145 atoms): 12,850 to 36,859 s each on 32 vCPUs (AMD EPYC).", "PBEsol single points in VASP, with and without spin, 2 runs (145 atoms): 2,685 to 2,873 s each on 16 vCPUs (Intel Xeon)."]}